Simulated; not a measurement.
{"reaction": "Ir(MeCp) + CH3CH2I → Ir(C2H5)(MeCp)I", "what": "Oxidative addition in the gas: the metal inserts into the C–I bond of CH3CH2I.", "abbreviations": {"MeCp": "methylcyclopentadienyl, C6H7"}, "about": "One reaction of two uncharged molecules in the gas. The first is a precursor for atomic layer or chemical vapour deposition, a fragment of one or the product of its earlier exchanges, and the other a co-reactant, etchant, by-product or radical that it may meet. Such reactions run where doses overlap, and are only analogues of those on a surface. The reaction was listed by rule, so the same pair may react faster in another way, and its molecules may never have been made. Each is taken as a monomer, though some, such as BH3 and many of Al's, dimerise. Formulas show which atoms are joined, and no multiple bonds.", "method": {"program": "PySCF 2.15.1, in Gaussian basis sets with density fitting. Elements beyond Kr have scalar-relativistic core potentials, and lighter ones no relativity.", "search": "The learned potential OrbMol-v2 searched each molecule's shapes, conformers and spins. It sought the path from random guesses with the bonds half made, and by drawing the free molecules together, and followed each saddle down on both sides. Isomers of one complex are taken to interconvert freely.", "structures": "The lowest few forms of each molecule and the lowest path's saddles were relaxed in ωB97X-D3(BJ), in def2-TZVP with def2-SVP on C and H. So were that path's intermediates, and the reactants' complex and the deepest one where the potential binds them by over 34 kJ/mol, in one whole spin. That functional also gave the harmonic vibrations (by finite differences), the dipoles, the Mayer bond orders and the Hirshfeld charges, whose free atoms are spherical, spin-restricted Hartree–Fock ones.", "energies": "Single points on those structures in def2-TZVPD, with no counterpoise correction. ωB97M-V is the main method, and each molecule has the spin that is lowest in it. Open shells are unrestricted, and so is a singlet saddle, pair's complex or molecule with a partly filled d shell, where ωB97X-D3(BJ) finds that lower. Those states were tested for stability only in that functional, from which the others start. The d⁰ molecules of Cr, Ru and Os were tested too, unless a doubt says otherwise, but are taken as open shells only where all four functionals prefer that by 8 kJ/mol or more, since exact exchange favours it. Other singlet molecules are restricted and untested. r²SCAN has no exact exchange, and usually puts barriers too low. Spin–orbit coupling is left out, but for the levels of free O, OH and halogen atoms, which are from separate first-order PBE0 runs in our DFT code.", "thermal_terms": "Ideal gases at 1 bar, of rigid rotors with unscaled harmonic vibrations, each in one conformer. The entropy of modes under about 100 cm⁻¹ is damped by Grimme's formula. All the methods share these terms.", "rates": "Transition-state theory from the free reactants over each saddle, with Eckart's tunnelling. That is in series with their meeting, as hard spheres 5 Å across, and with the products' parting, by detailed balance with such a meeting (or for a single product, with its falling apart at kT/h). They're forward rates, in the limit of high pressure, with any complex in a steady state. An error of 10 kJ/mol changes one eightfold at 300 °C. The shared entropies' error can be tenfold too, and isn't in the spread."}, "known_errors": ["Against measurements on small molecules, ωB97M-V missed three of our five marks. Its reaction enthalpies are off by 7 kJ/mol on average (8%) in 27 cases with no transition metal, which passed, and by 20 (24%) in 14 with one, which missed. Its 16 rates of abstraction are off threefold on average, which passed. Its 12 other rates are off twentyfold, and their changes between like cases by 106%, which missed. The worst are its only two of transition metals: Ti(NMe2)4 with NH3 is ten million times too slow, for no known reason, and Fe(CO)4 with H2, which changes spin, 20,000 times too fast. Its 20 activation energies are off by 7 kJ/mol (42%), which missed. In that order CCSD(T), which lacks that Ti case, is off by 6%, 16%, elevenfold, eightfold and 21%. Four more cases have no calculated rate. Nearly all the rates are of silanes and germanes, and none is of Mo, W, Ru, Rh or Ir, nor of an exchange between centres, a silylation, an addition to an oxo or a transfer of O.", "In 47 random cases with a rate, most of them small, a separate search from other random starts gave one over ten times higher in 1 (2%), by 300,000 times, and over ten times lower in 2.", "DFT refines only the potential's lowest saddle for a stage, unless that fails. "], "molecules": {"Ir(MeCp)": {"spin": "triplet", "other_spins_over_it_kJ_mol": {"singlet": {"ωB97M-V": 32.2, "PW6B95-D3(BJ)": 19.5, "PBE0-D3(BJ)": 25.1, "r²SCAN-D4": 26.0}}, "charges_e": ["Ir +0.03"], "dipole_D": 0.5, "symmetry_number": 1}, "CH3CH2I": {"spin": "singlet", "reacting_bonds": ["C–I 2.13 Å, order 1.03"], "charges_e": ["C -0.08"], "dipole_D": 1.91, "symmetry_number": 1}, "Ir(C2H5)(MeCp)I": {"search": "This form is from a further search, which started from a minimum that was met in seeking a path to it. It's 7 kJ/mol under the first search's in ωB97M-V, from which the path was sought.", "spin": "singlet", "reacting_bonds": ["Ir–C 2.06 Å, order 0.87", "Ir–I 2.63 Å, order 0.79"], "charges_e": ["Ir +0.14"], "dipole_D": 5.7, "symmetry_number": 1}}, "the_parted_bond_in_the_product": "C–I 3.29 Å, order 0.00", "reaction_enthalpy_at_298_K_kJ_mol": {"ωB97M-V": -387.5, "PW6B95-D3(BJ)": -387.5, "PBE0-D3(BJ)": -391.2, "r²SCAN-D4": -385.0, "range": "6.2 kJ/mol, 2% of their mean size", "signs": "agree"}, "of_which_zero_point_kJ_mol": 6.1, "reaction_entropy_at_298_K_J_mol_K": -208.3, "ωB97M-V_reaction_free_energy_at_1_bar_kJ_mol": {"100 °C": -309.3, "200 °C": -288.0, "300 °C": -266.9, "400 °C": -245.8}, "paths": [{"whole_spin": "singlet", "tries": 80, "path": "The lowest found. A lower one may exist.", "stages": [{"no_barrier": "On the potential the free reactants can fall together into the product with no barrier. ωB97X-D3(BJ) single points at 19 places on that approach, from +45 to -429 kJ/mol over those molecules in their lowest spins, show none over 4 kJ/mol, though one between two of them wouldn't show, and that functional and basis tend to bind more than ωB97M-V does."}]}, {"whole_spin": "triplet", "tries": 80, "path": "The lowest found. A lower one may exist.", "stages": [{"no_barrier": "On the potential the free reactants can fall together into the product with no barrier. ωB97X-D3(BJ) single points at 21 places on that approach, from -4 to -327 kJ/mol over those molecules in their lowest spins, show none over 4 kJ/mol, though one between two of them wouldn't show, and that functional and basis tend to bind more than ωB97M-V does."}], "lowest_complexes_found": [{"what": "the reactants' complex", "enthalpy_over_the_free_reactants_at_298_K_kJ_mol": {"ωB97M-V": -141.0, "PW6B95-D3(BJ)": -142.8, "PBE0-D3(BJ)": -150.4, "r²SCAN-D4": -148.5, "range": "9.4 kJ/mol, 6% of their mean size", "signs": "agree"}, "entropy_at_298_K_J_mol_K": -163.1, "parting": ["C–I 2.14 Å, order 0.97"], "forming": ["Ir–C 3.74 Å, order 0.03", "Ir–I 2.54 Å, order 0.73"], "charge_on_the_first_reactants_atoms_e": -0.2, "spin_on_them": 1.83}]}], "rates": {"whole_spin": "singlet", "no_saddle": "The methods enter only by the reaction's free energy, so their agreement says nothing of the rate's error.", "°C": [100, 200, 300, 400], "log10_rate_constant_cm3_per_molecule_and_s": {"hard spheres": [-9.7, -9.6, -9.6, -9.5]}, "ωB97M-V_log10_chance_per_collision": [0.0, 0.0, 0.0, 0.0], "ωB97M-V_limited_at_300_°C_by": "the reactants' meeting, so this is only a ceiling, and the need to line up can make the real rate far lower"}, "doubts": ["A single product has to lose its energy in collisions, so at a reactor's low pressure the rate can be far lower, or the product may fall apart in another way.", "An open 5d shell has strong spin–orbit coupling, which is left out, and can move these energies by tens of kJ/mol.", "Only side-on paths were sought, and none by attack on the carbon's back or by radicals.", "Some of these results are doubtful; see the notes after them."], "notes_on_the_results": {"doubts": ["The rate is the singlet path's, which the reactants in their lowest spins can reach only by a change of spin. That crossing wasn't calculated, and can make it far slower."]}, "run_times": ["search over shapes, conformers and spins, with the learned potential OrbMol-v2, 3 runs (8 to 22 atoms): 19 to 114 s each on 4 vCPUs (AMD EPYC, Intel Xeon).", "ωB97X-D3(BJ) relaxations and vibrations, and single points in four functionals, in PySCF (14 atoms): 3,401 s on 8 vCPUs (AMD EPYC).", "ωB97X-D3(BJ) relaxations and vibrations, and single points in four functionals, in PySCF (8 atoms): 100 s on 4 vCPUs (AMD EPYC).", "ωB97X-D3(BJ) relaxations and vibrations, and single points in four functionals, in PySCF, 2 runs (22 atoms): 2,623 to 3,380 s each on 16 vCPUs (AMD EPYC).", "search for a reaction's path, with the learned potential OrbMol-v2, 2 runs (22 atoms): 369 to 603 s each on 16 vCPUs (AMD EPYC, Intel Xeon).", "ωB97X-D3(BJ) single points along a path, in PySCF, 2 runs (22 atoms): 1,706 to 2,897 s each on 8 vCPUs (AMD EPYC).", "ωB97X-D3(BJ) relaxation of a complex, its vibrations, and single points in four functionals, in PySCF (22 atoms): 4,874 s on 8 vCPUs (AMD EPYC)."]}